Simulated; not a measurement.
{"reaction": "GaH2(CH3) + AlH3 → GaH3 + AlH2(CH3)", "what": "Exchange of ligands in the gas: CH3 on Ga changes places with H on the Al of AlH3.", "about": "One reaction of two uncharged molecules in the gas. The first is a precursor for atomic layer or chemical vapour deposition, a fragment of one or the product of its earlier exchanges, and the other a co-reactant, etchant, by-product or radical that it may meet. Such reactions run where doses overlap, and are only analogues of those on a surface. The reaction was listed by rule, so the same pair may react faster in another way, and its molecules may never have been made. Each is taken as a monomer, though some, such as BH3 and many of Al's, dimerise. Formulas show which atoms are joined, and no multiple bonds.", "method": {"program": "PySCF 2.15.1, in Gaussian basis sets with density fitting. Elements beyond Kr have scalar-relativistic core potentials, and lighter ones no relativity.", "search": "The learned potential OrbMol-v2 searched each molecule's shapes, conformers and spins. It sought the path from random guesses with the bonds half made, and by drawing the free molecules together, and followed each saddle down on both sides. Isomers of one complex are taken to interconvert freely.", "structures": "The lowest few forms of each molecule and the lowest path's saddles were relaxed in ωB97X-D3(BJ), in def2-TZVP with def2-SVP on C and H. So were that path's intermediates, and the reactants' complex and the deepest one where the potential binds them by over 34 kJ/mol, in one whole spin. That functional also gave the harmonic vibrations (by finite differences), the dipoles, the Mayer bond orders and the Hirshfeld charges, whose free atoms are spherical, spin-restricted Hartree–Fock ones.", "energies": "Single points on those structures in def2-TZVPD, with no counterpoise correction. ωB97M-V is the main method, and each molecule has the spin that is lowest in it. Open shells are unrestricted, and so is a singlet saddle, pair's complex or molecule with a partly filled d shell, where ωB97X-D3(BJ) finds that lower. Those states were tested for stability only in that functional, from which the others start. The d⁰ molecules of Cr, Ru and Os were tested too, unless a doubt says otherwise, but are taken as open shells only where all four functionals prefer that by 8 kJ/mol or more, since exact exchange favours it. Other singlet molecules are restricted and untested. r²SCAN has no exact exchange, and usually puts barriers too low. Spin–orbit coupling is left out, but for the levels of free O, OH and halogen atoms, which are from separate first-order PBE0 runs in our DFT code.", "CCSD(T)": "On restricted Hartree–Fock orbitals with a frozen core, in def2-TZVPP, plus MP2's change on going to def2-QZVPP. It isn't extrapolated to a complete basis. Transition metals' outer s and p shells, and the d shells of Ga to Br and In to I, are correlated in these valence bases with no counterpoise correction, which overbinds their saddles and complexes (by up to 26 kJ/mol, or 39%, in a few tests in MP2).", "thermal_terms": "Ideal gases at 1 bar, of rigid rotors with unscaled harmonic vibrations, each in one conformer. The entropy of modes under about 100 cm⁻¹ is damped by Grimme's formula. All the methods share these terms.", "rates": "Transition-state theory from the free reactants over each saddle, with Eckart's tunnelling. That is in series with their meeting, as hard spheres 5 Å across, and with the products' parting, by detailed balance with such a meeting (or for a single product, with its falling apart at kT/h). They're forward rates, in the limit of high pressure, with any complex in a steady state. An error of 10 kJ/mol changes one eightfold at 300 °C. The shared entropies' error can be tenfold too, and isn't in the spread."}, "known_errors": ["Against measurements on small molecules, ωB97M-V missed three of our five marks. Its reaction enthalpies are off by 7 kJ/mol on average (8%) in 27 cases with no transition metal, which passed, and by 20 (24%) in 14 with one, which missed. Its 16 rates of abstraction are off threefold on average, which passed. Its 12 other rates are off twentyfold, and their changes between like cases by 106%, which missed. The worst are its only two of transition metals: Ti(NMe2)4 with NH3 is ten million times too slow, for no known reason, and Fe(CO)4 with H2, which changes spin, 20,000 times too fast. Its 20 activation energies are off by 7 kJ/mol (42%), which missed. In that order CCSD(T), which lacks that Ti case, is off by 6%, 16%, elevenfold, eightfold and 21%. Four more cases have no calculated rate. Nearly all the rates are of silanes and germanes, and none is of Mo, W, Ru, Rh or Ir, nor of an exchange between centres, a silylation, an addition to an oxo or a transfer of O.", "In 47 random cases with a rate, most of them small, a separate search from other random starts gave one over ten times higher in 1 (2%), by 300,000 times, and over ten times lower in 2.", "DFT refines only the potential's lowest saddle for a stage, unless that fails. "], "molecules": {"GaH2(CH3)": {"spin": "singlet", "reacting_bonds": ["Ga–C 1.96 Å, order 1.04"], "charges_e": ["Ga +0.43"], "dipole_D": 0.77, "symmetry_number": 2}, "AlH3": {"spin": "singlet", "reacting_bonds": ["Al–H 1.59 Å, order 0.95"], "charges_e": ["Al +0.49"], "dipole_D": 0.0, "symmetry_number": 6}, "GaH3": {"spin": "singlet", "reacting_bonds": ["Ga–H 1.57 Å, order 0.96"], "charges_e": ["Ga +0.40"], "dipole_D": 0.0, "symmetry_number": 6}, "AlH2(CH3)": {"spin": "singlet", "reacting_bonds": ["Al–C 1.95 Å, order 1.07"], "charges_e": ["Al +0.52"], "dipole_D": 0.82, "symmetry_number": 2}}, "reaction_enthalpy_at_298_K_kJ_mol": {"ωB97M-V": -12.5, "PW6B95-D3(BJ)": -11.5, "PBE0-D3(BJ)": -12.0, "r²SCAN-D4": -13.4, "CCSD(T)": -7.2, "range": "6.2 kJ/mol, 55% of their mean size", "signs": "agree"}, "of_which_zero_point_kJ_mol": -0.4, "reaction_entropy_at_298_K_J_mol_K": 1.1, "ωB97M-V_reaction_free_energy_at_1_bar_kJ_mol": {"100 °C": -12.9, "200 °C": -13.0, "300 °C": -13.1, "400 °C": -13.3}, "paths": [{"whole_spin": "singlet", "tries": 192, "path": "The lowest found. A lower one may exist.", "stages": [{"saddle_between": "the reactants' complex and the products' complex, by descents in DFT", "imaginary_mode_cm-1": "354i", "enthalpy_over_the_free_reactants_at_298_K_kJ_mol": {"ωB97M-V": -42.1, "PW6B95-D3(BJ)": -48.7, "PBE0-D3(BJ)": -52.3, "r²SCAN-D4": -57.1, "CCSD(T)": -44.7, "range": "15.0 kJ/mol, 31% of their mean size", "signs": "agree"}, "of_which_zero_point_kJ_mol": 13.8, "entropy_at_298_K_J_mol_K": -153.9, "parting": ["Ga–C 2.01 Å, order 0.93", "Al–H 2.43 Å, order 0.14"], "forming": ["Ga–H 1.60 Å, order 0.81", "Al–C 2.82 Å, order 0.15"], "other_bonds_between_the_two": ["Ga–Al 2.57 Å, order 0.35", "H–Al 1.67 Å, order 0.60"], "charge_on_the_first_reactants_atoms_e": -0.01, "structure_Å": "Ga 0.00 0.00 0.00; C 1.91 -0.32 0.52; H 2.58 0.50 0.24; H 2.19 -1.22 -0.06; H 2.12 -0.58 1.57; H -0.24 1.61 0.86; H -0.45 0.26 -1.46; Al 0.23 1.01 2.35; H 1.63 1.58 2.81; H -0.88 0.59 3.38; H -0.91 -0.73 1.10"}], "lowest_complexes_found": [{"what": "the products' complex", "enthalpy_over_the_free_reactants_at_298_K_kJ_mol": {"ωB97M-V": -134.6, "PW6B95-D3(BJ)": -142.5, "PBE0-D3(BJ)": -147.7, "r²SCAN-D4": -154.6, "range": "20.0 kJ/mol, 14% of their mean size", "signs": "agree"}, "entropy_at_298_K_J_mol_K": -148.5, "parting": ["Ga–C 3.86 Å, order 0.00", "Al–H 3.51 Å, order 0.00"], "forming": ["Ga–H 1.55 Å, order 0.96", "Al–C 1.94 Å, order 1.10"], "other_bonds_between_the_two": ["Ga–Al 2.57 Å, order 0.38", "Ga–H 1.73 Å, order 0.49", "H–Al 1.76 Å, order 0.45"], "charge_on_the_first_reactants_atoms_e": -0.05}, {"what": "the reactants' complex", "enthalpy_over_the_free_reactants_at_298_K_kJ_mol": {"ωB97M-V": -121.1, "PW6B95-D3(BJ)": -130.1, "PBE0-D3(BJ)": -134.8, "r²SCAN-D4": -139.9, "range": "18.8 kJ/mol, 14% of their mean size", "signs": "agree"}, "entropy_at_298_K_J_mol_K": -150.0, "parting": ["Ga–C 1.96 Å, order 1.07", "Al–H 1.73 Å, order 0.50"], "forming": ["Ga–H 1.76 Å, order 0.44", "Al–C 3.84 Å, order 0.00"], "other_bonds_between_the_two": ["Ga–Al 2.58 Å, order 0.36", "H–Al 1.73 Å, order 0.50"], "charge_on_the_first_reactants_atoms_e": 0.04}]}], "rates": {"°C": [100, 200, 300, 400], "log10_rate_constant_cm3_per_molecule_and_s": {"ωB97M-V": [-9.4, -9.7, -10.2, -10.6], "PW6B95-D3(BJ)": [-9.3, -9.4, -9.7, -10.1], "PBE0-D3(BJ)": [-9.3, -9.3, -9.5, -9.9], "r²SCAN-D4": [-9.3, -9.3, -9.4, -9.6], "CCSD(T)": [-9.4, -9.6, -10.0, -10.4], "range": [0.1, 0.4, 0.8, 1.0]}, "ωB97M-V_log10_chance_per_collision": [-0.1, -0.4, -1.0, -1.4], "ωB97M-V_limited_at_300_°C_by": "a saddle", "ωB97M-V_tunnelling_factor_at_the_highest_saddle": [1.0, 1.0, 1.0, 1.0]}, "doubts": ["Some of these results are doubtful; see the notes after them."], "notes_on_the_results": {"doubts": ["Its highest saddle lies below the free reactants in electronic energy, where transition-state theory overstates the rate. No barrier was sought on the way into the complex before it.", "At 100 °C and 1 bar a complex's free energy in ωB97M-V is 66 kJ/mol under both the free reactants' and the products'. So once collisions have cooled it the pair can be held there, and the products may come far more slowly than this rate, which counts only free reactants."]}, "run_times": ["search over shapes, conformers and spins, with the learned potential OrbMol-v2, 4 runs (4 to 7 atoms): 11 to 23 s each on 4 vCPUs (AMD EPYC, Intel Xeon).", "ωB97X-D3(BJ) relaxations and vibrations, and single points in four functionals, in PySCF, 4 runs (4 to 7 atoms): 15 to 75 s each on 4 vCPUs (AMD EPYC, Intel Xeon).", "search for a reaction's path, with the learned potential OrbMol-v2, 2 runs (11 atoms): 119 to 419 s each on 16 vCPUs (AMD EPYC, Intel Xeon).", "ωB97X-D3(BJ) saddle search and vibrations, and single points in four functionals, in PySCF (11 atoms): 652 s on 4 vCPUs (Intel Xeon).", "ωB97X-D3(BJ) relaxation of a complex, its vibrations, and single points in four functionals, in PySCF, 2 runs (11 atoms): 289 to 308 s each on 4 vCPUs (Intel Xeon).", "CCSD(T) in a triple-zeta basis, and MP2 in that and a quadruple-zeta one, in PySCF (11 atoms): 386 s on 8 vCPUs (AMD EPYC).", "CCSD(T) in a triple-zeta basis, and MP2 in that and a quadruple-zeta one, in PySCF, 4 runs (4 to 7 atoms): 7 to 87 s each on 4 vCPUs (AMD EPYC, Intel Xeon)."]}